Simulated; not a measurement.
{"material": "Pa-3 SrN₂O₆(111) on Fm-3m HfO₂(111)", "family": "junctions of semiconductors and insulators", "design": {"substrate": "HfO2 Fm-3m", "film": "SrN2O6", "fit": 1}, "method": "One abrupt interface between two stoichiometric slabs in vacuum, at 0 K, with the film strained to the substrate. Indices are on the axes of each space group's standard setting. Each crystal was relaxed beforehand in r²SCAN+rVV10 in VASP. The learned potential PET-MAD ranked its faces and endings, and with D3 chose the arrangement, and but for magnetic metals and some other magnets set the film's thinning and inner displacements and each slab's far face, which DFT holds as they are. r²SCAN+rVV10 in our DFT code (PAW, 480 eV, dipole correction) relaxed up to 6 Å on each side of the interface, and the same atoms of each slab alone, for up to three pairs of endings. The values are those of the pair with the highest work of separation less the cost of its two cuts, which is the potential's less what the bare slabs gain in DFT. Band edges are those of the unstrained bulk crystals in HSE06, plus any spin–orbit shift from r²SCAN in VASP, lined up by the atoms' potentials in each slab's middle, and followed to the interface along any field there.", "check_against_measurements": {"summary": "The valence offsets were compared with published measurements on 103 pairs, whatever face was measured, and the conduction offsets on 40, many of them derived from measured gaps. They were 0.91 and 0.93 eV off (root mean square). Half of the valence offsets were within 0.38 eV, but 19 missed by over 1 eV, and the worst by 3.9 eV. Sorted afterwards, those with a face that is said to be made neutral by a partly filled plane, or with a warning of a field, did no better than predicting no change, and those with a gap of over 6 eV were about 1.2 eV off. The work and the dipole are unchecked. About a fifth of the library was added after this comparison: most of its magnets, ordered alloys and semimetals, every crystal of over 24 atoms, and those with Pr, Nd or a noble gas.", "properties": {"valence offset": {"bar": "missed, with a mean error in a change of 0.92 eV, against a bar of 0.35 and 1.76 for predicting no change", "least_change_taken_as_resolved": "0.95 eV"}, "conduction offset": {"bar": "missed, with a mean error in a change of 0.70 eV, against a bar of 0.35 and 1.42 for predicting no change", "least_change_taken_as_resolved": "0.95 eV"}}}, "known_limit": "Our DFT code often warns that a k-mesh, which is shifted off Γ, lacks the crystal's symmetry. For 107 bulk crystals with that warning, the HSE06 gaps were within 0.1 eV of VASP's. Its effect on the slabs is untested.", "warnings": ["Only those faces of SrN₂O₆ that have small cells were tried, so it may have one of lower energy.", "Nothing tests how far the two crystals would react in time, or whether this interface could be grown. Other faces, endings or oxygen contents can give very different values."], "caution": "Some of these results are doubtful; see the notes after them.", "substrate": {"formula": "HfO2", "space_group": "Fm-3m", "lattice_lengths_A": [5.038, 5.038, 5.038], "face": "(111)", "cells_in_the_ending": 1, "outer_planes_before_relaxing": "O, Hf at 0.7 Å, O at 1.5 Å, O at 2.9 Å", "on_the_relaxed_bare_face": "each element's outermost atom lies at a depth of 0.0 Å for O and 0.8 Å for Hf", "hse06_gap_eV": 5.43, "r2scan_rvv10_gap_without_spin_orbit_coupling_eV": 4.29, "spin_orbit_coupling_included": true, "bare_ionisation_energy_eV": 7.87, "bare_electron_affinity_eV": 2.43}, "film": {"formula": "SrN2O6", "space_group": "Pa-3", "lattice_lengths_A": [7.684, 7.684, 7.684], "face": "(111)", "cells_in_the_ending": 1, "outer_planes_before_relaxing": "O₆, N₃ at 0.6 Å, NO₆ at 1.9 Å, Sr₄NO₃ at 2.2 Å", "on_the_relaxed_bare_face": "each element's outermost atom lies at a depth of 0.0 Å for O, 0.6 Å for N and 2.0 Å for Sr", "note": "The lattice lengths are the unstrained crystal's, and the bare levels the strained film's.", "hse06_gap_eV": 5.78, "r2scan_rvv10_gap_without_spin_orbit_coupling_eV": 4.31, "spin_orbit_coupling_included": true, "bare_ionisation_energy_eV": 9.81, "bare_electron_affinity_eV": 4.03}, "fit": "1 cell of SrN₂O₆(111) on 9 of HfO₂(111), with [01-1] along [10-1], in 98.9 Å² and 369 atoms; the film is strained by −1.7% and −1.7% in the plane and +3.1% along its normal", "values": {"valence_offset_eV": -2.2, "conduction_offset_eV": -1.85, "work_of_separation_J_per_m2": 0.42, "shortest_distance_across_A": 2.35, "interface_dipole_eV": -0.25, "alignment": "staggered (type II), with the lower conduction edge in SrN₂O₆ and the higher valence edge in HfO₂"}, "standard_errors": {}, "definitions": {"valence_offset_eV": "The film's valence edge less the substrate's.", "conduction_offset_eV": "The film's conduction edge less the substrate's.", "work_of_separation_J_per_m2": "The energy to part the interface into two relaxed slabs, with the film still strained.", "shortest_distance_across_A": "The shortest distance between an atom of the substrate and one of the film.", "interface_dipole_eV": "How far joining raises the film's levels against the substrate's, from where a common vacuum level puts them."}, "search": ["the learned potential PET-MAD, with D3's dispersion, relaxed 32 placings, and has a work of separation of 0.45 J/m² for this one", "HfO₂ ends, before relaxing and in one cell of its face, in O, Hf at 0.7 Å, O at 1.5 Å, O at 2.9 Å", "SrN₂O₆ ends, before relaxing and in one cell of its face, in O₆, N₃ at 0.6 Å, NO₆ at 1.9 Å, Sr₄NO₃ at 2.2 Å"], "other_endings": [], "bonding": "shortest distance across 2.35 Å (O–Hf, the film's atom first); contacts within 1.17 times their covalent radii and 0.7 Å of both atoms' shortest: O–Hf 3.0 per nm² at 2.35 Å", "structure": {"cell_A": [[10.687, 0.0, 0.0], [-5.344, 9.255, 0.0], [0.0, 0.0, 57.6]], "symbols": "O Hf O O Hf O O Hf O O Hf O O Hf O O Hf O O Hf O O Hf O O Hf O O Hf O O Hf O O Hf O O Hf O O Hf O O Hf O O Hf O O Hf O O Hf O O Hf O O Hf O O Hf O O Hf O O Hf O O Hf O O Hf O O Hf O O Hf O O Hf O O Hf O O Hf O O Hf O O Hf O O Hf O O Hf O O Hf O O Hf O O Hf O O Hf O O Hf O O Hf O O Hf O O Hf O O Hf O O Hf O O Hf O O Hf O O Hf O O Hf O O Hf O O Hf O O Hf O O Hf O O Hf O O Hf O O Hf O O Hf O O Hf O O Hf O O Hf O O Hf O O Hf O O Hf O O Hf O O O O O O O N N N O O O N O O O Sr Sr Sr Sr O O O N O O O N N N O O O O O O O O O O O O N N N O O O N O O O Sr Sr Sr Sr O O O N O O O N N N O O O O O O O O O O O O N N N O O O N O O O Sr Sr Sr Sr O O O N O O O N N N O O O O O O O O O O O O N N N O O O N O O O Sr Sr Sr Sr O O O N O O O N N N O O O O O O O O O O O O N N N O O O N O O O Sr Sr Sr Sr O O O N O O O N N N O O O O O O", "substrate_atoms": 189, "positions_from_the_learned_potential_A": [[0.0, 2.06, 7.24], [5.34, 9.25, 8.04], [1.78, 1.03, 8.77], [5.34, 9.25, 10.17], [1.78, 1.03, 10.91], [-0.0, 2.06, 11.64], [1.78, 1.03, 13.11], [0.0, 2.06, 13.84], [-0.0, 0.0, 14.56], [0.0, 2.06, 16.02], [-0.0, 0.0, 16.75], [1.78, 1.03, 17.47], [-0.0, 0.0, 18.93], [1.78, 1.03, 19.65], [0.0, 2.06, 20.38], [1.76, 1.05, 21.85], [-0.04, 2.07, 22.58], [5.34, 9.25, 23.36], [-0.13, 2.13, 24.71], [-5.34, 9.25, 25.47], [1.59, 1.12, 26.27], [-1.78, 5.14, 7.24], [8.9, 3.08, 8.04], [0.0, 4.11, 8.77], [8.91, 3.08, 10.17], [-0.01, 4.11, 10.91], [-1.78, 5.14, 11.64], [-0.0, 4.11, 13.11], [-1.78, 5.14, 13.84], [-1.78, 3.09, 14.56], [-1.78, 5.14, 16.02], [-1.78, 3.09, 16.75], [-0.0, 4.11, 17.47], [-1.78, 3.09, 18.93], [-0.0, 4.11, 19.65], [-1.78, 5.14, 20.38], [0.02, 4.11, 21.83], [-1.78, 5.13, 22.57], [8.89, 3.12, 23.2], [-1.69, 5.06, 24.72], [-1.79, 3.13, 25.51], [0.14, 4.16, 26.33], [-3.56, 8.23, 7.24], [7.12, 6.16, 8.04], [-1.78, 7.2, 8.77], [7.12, 6.17, 10.17], [-1.79, 7.2, 10.91], [-3.56, 8.23, 11.64], [-1.78, 7.2, 13.11], [-3.56, 8.23, 13.84], [-3.56, 6.17, 14.56], [-3.56, 8.23, 16.02], [-3.56, 6.17, 16.75], [-1.78, 7.2, 17.47], [-3.56, 6.17, 18.93], [-1.78, 7.2, 19.65], [-3.56, 8.23, 20.38], [-1.79, 7.18, 21.83], [-3.53, 8.25, 22.58], [-3.54, 6.16, 23.36], [-3.43, 8.29, 24.7], [-3.57, 6.21, 25.48], [-1.81, 7.04, 26.34], [3.56, 2.06, 7.24], [-1.78, 9.25, 8.04], [5.34, 1.03, 8.77], [-1.78, 9.25, 10.17], [5.34, 1.03, 10.91], [3.56, 2.06, 11.64], [5.34, 1.03, 13.11], [3.56, 2.06, 13.84], [3.56, 0.0, 14.56], [3.56, 2.06, 16.02], [3.56, 0.0, 16.75], [5.34, 1.03, 17.47], [3.56, 0.0, 18.93], [5.34, 1.03, 19.65], [3.56, 2.06, 20.38], [5.38, 1.07, 21.84], [3.56, 2.04, 22.59], [3.6, 0.01, 23.19], [3.53, 1.92, 24.74], [-1.74, 9.25, 25.51], [5.45, 1.03, 26.14], [1.78, 5.14, 7.24], [1.78, 3.08, 8.04], [3.56, 4.11, 8.77], [1.78, 3.08, 10.17], [3.56, 4.11, 10.91], [1.78, 5.14, 11.64], [3.56, 4.11, 13.11], [1.78, 5.14, 13.84], [1.78, 3.09, 14.56], [1.78, 5.14, 16.02], [1.78, 3.09, 16.75], [3.56, 4.11, 17.47], [1.78, 3.09, 18.93], [3.56, 4.11, 19.65], [1.78, 5.14, 20.38], [3.58, 4.07, 21.83], [1.79, 5.15, 22.57], [1.78, 3.12, 23.36], [1.81, 5.26, 24.73], [1.74, 3.06, 25.47], [3.51, 4.01, 26.14], [0.0, 8.23, 7.24], [-0.0, 6.16, 8.04], [1.78, 7.2, 8.77], [0.0, 6.17, 10.17], [1.78, 7.2, 10.91], [-0.0, 8.23, 11.64], [1.78, 7.2, 13.11], [0.0, 8.23, 13.84], [-0.0, 6.17, 14.56], [0.0, 8.23, 16.02], [-0.0, 6.17, 16.75], [1.78, 7.2, 17.47], [-0.0, 6.17, 18.93], [1.78, 7.2, 19.65], [0.0, 8.23, 20.38], [1.77, 7.22, 21.82], [-0.02, 8.23, 22.57], [0.0, 6.17, 23.29], [-0.13, 8.19, 24.72], [-0.01, 6.17, 25.46], [1.66, 7.3, 26.33], [7.13, 2.06, 7.24], [1.78, 9.25, 8.04], [8.91, 1.03, 8.77], [1.78, 9.25, 10.17], [8.9, 1.03, 10.91], [7.12, 2.06, 11.64], [8.91, 1.03, 13.11], [7.12, 2.06, 13.84], [7.12, 0.0, 14.56], [7.12, 2.06, 16.02], [7.12, 0.0, 16.75], [8.91, 1.03, 17.47], [7.12, 0.0, 18.93], [8.91, 1.03, 19.65], [7.12, 2.06, 20.38], [8.9, 1.0, 21.86], [7.14, 2.07, 22.59], [1.76, 9.23, 23.37], [7.26, 2.09, 24.74], [1.81, 9.24, 25.47], [8.92, 0.82, 26.26], [5.35, 5.14, 7.24], [5.34, 3.08, 8.04], [7.13, 4.11, 8.77], [5.34, 3.08, 10.17], [7.12, 4.11, 10.91], [5.34, 5.14, 11.64], [7.12, 4.11, 13.11], [5.34, 5.14, 13.84], [5.34, 3.09, 14.56], [5.34, 5.14, 16.02], [5.34, 3.09, 16.75], [7.12, 4.11, 17.47], [5.34, 3.09, 18.93], [7.12, 4.11, 19.65], [5.34, 5.14, 20.38], [7.08, 4.12, 21.84], [5.32, 5.16, 22.59], [5.34, 3.1, 23.42], [5.24, 5.26, 24.75], [5.34, 3.09, 25.48], [7.06, 4.21, 26.13], [3.56, 8.23, 7.24], [3.56, 6.16, 8.04], [5.34, 7.2, 8.77], [3.56, 6.17, 10.17], [5.34, 7.2, 10.91], [3.56, 8.23, 11.64], [5.34, 7.2, 13.11], [3.56, 8.23, 13.84], [3.56, 6.17, 14.56], [3.56, 8.23, 16.02], [3.56, 6.17, 16.75], [5.34, 7.2, 17.47], [3.56, 6.17, 18.93], [5.34, 7.2, 19.65], [3.56, 8.23, 20.38], [5.37, 7.21, 21.86], [3.56, 8.19, 22.59], [3.54, 6.14, 23.19], [3.57, 8.07, 24.72], [3.52, 6.13, 25.51], [5.55, 7.34, 26.31], [1.83, 2.65, 50.19], [7.27, 0.28, 50.19], [6.65, 6.16, 50.19], [0.88, 7.64, 50.35], [-1.87, 6.2, 50.35], [0.74, 4.53, 50.36], [1.36, 8.55, 49.69], [-2.9, 6.16, 49.68], [1.28, 3.65, 49.69], [-2.81, 6.12, 48.4], [1.29, 3.77, 48.41], [1.28, 8.49, 48.41], [5.26, 3.04, 48.44], [5.16, 1.8, 48.43], [6.39, 3.58, 48.42], [4.23, 3.76, 48.45], [-0.08, 6.13, 48.33], [2.56, 1.59, 47.98], [7.87, 1.43, 47.98], [5.36, 6.11, 47.98], [-0.15, 1.2, 48.28], [4.22, 8.53, 48.32], [-4.31, 8.65, 48.29], [5.26, 9.21, 48.3], [2.71, 6.13, 47.79], [-1.47, 8.54, 47.79], [-1.49, 3.72, 47.8], [-1.11, 3.6, 46.61], [2.63, 6.52, 46.6], [-1.76, 8.28, 46.61], [-0.45, 4.5, 46.07], [1.52, 6.64, 46.05], [-1.32, 7.26, 46.05], [-2.51, 9.07, 45.96], [-1.4, 2.56, 45.95], [3.68, 6.8, 45.96], [7.63, 0.07, 45.77], [6.67, 6.58, 45.77], [1.49, 2.49, 45.78], [5.66, 4.67, 45.67], [3.66, 2.58, 45.68], [6.46, 1.88, 45.68], [6.3, 5.59, 45.11], [2.54, 2.67, 45.12], [6.95, 0.88, 45.12], [2.47, 2.96, 43.9], [6.74, 0.67, 43.9], [6.58, 5.51, 43.89], [5.27, 9.21, 43.79], [5.4, 7.98, 43.79], [0.92, 0.7, 43.8], [9.47, 0.46, 43.8], [5.26, 3.05, 43.59], [2.59, 7.68, 43.59], [-2.75, 7.67, 43.6], [-0.08, 3.05, 43.59], [-0.22, 7.37, 43.38], [-1.08, 5.39, 43.39], [1.06, 5.64, 43.38], [-0.08, 6.13, 43.39], [8.06, 3.16, 43.29], [3.79, 5.43, 43.29], [3.93, 0.58, 43.28], [4.14, 0.59, 42.03], [7.94, 3.32, 42.04], [3.7, 5.25, 42.04], [4.42, 1.67, 41.47], [6.88, 3.02, 41.46], [4.49, 4.48, 41.47], [2.83, 5.83, 41.36], [-1.28, 8.81, 41.36], [-1.8, 3.78, 41.37], [-3.0, 6.44, 41.25], [1.11, 3.46, 41.25], [1.64, 8.52, 41.25], [0.76, 1.36, 41.14], [8.99, 0.01, 41.16], [6.0, 7.79, 41.16], [1.04, 2.42, 40.57], [2.58, 8.98, 40.58], [-3.88, 7.03, 40.58], [2.47, 9.13, 39.33], [6.74, 6.84, 39.33], [1.23, 2.42, 39.32], [-0.08, 6.13, 39.22], [0.06, 4.89, 39.22], [0.92, 6.87, 39.22], [-1.22, 6.63, 39.23], [5.26, 9.22, 39.02], [7.93, 4.59, 39.02], [2.59, 4.59, 39.02], [-0.08, 9.22, 39.02], [5.12, 4.28, 38.8], [4.26, 2.31, 38.82], [6.41, 2.55, 38.81], [5.26, 3.05, 38.81], [2.72, 0.08, 38.71], [9.14, 2.34, 38.71], [3.93, 6.75, 38.7], [4.14, 6.76, 37.46], [2.6, 0.23, 37.46], [9.05, 2.16, 37.47], [4.42, 7.84, 36.9], [-3.81, 9.19, 36.89], [9.83, 1.39, 36.89], [8.18, 2.75, 36.79], [4.06, 5.72, 36.78], [3.55, 0.7, 36.8], [2.34, 3.36, 36.68], [6.45, 0.38, 36.67], [6.99, 5.43, 36.68], [0.76, 7.53, 36.57], [-1.69, 6.18, 36.58], [0.66, 4.71, 36.58], [1.04, 8.59, 35.99], [-2.76, 5.89, 36.01], [1.46, 3.94, 36.01], [-2.88, 6.05, 34.76], [1.39, 3.75, 34.76], [1.23, 8.59, 34.74], [5.27, 3.04, 34.65], [5.4, 1.81, 34.65], [6.27, 3.79, 34.65], [4.13, 3.55, 34.65], [-0.08, 6.13, 34.45], [2.59, 1.51, 34.45], [7.94, 1.5, 34.45], [5.27, 6.13, 34.44], [-0.22, 1.2, 34.23], [4.26, 8.48, 34.24], [-4.28, 8.72, 34.23], [5.26, 9.22, 34.24], [2.72, 6.25, 34.14], [-1.55, 8.51, 34.14], [-1.41, 3.67, 34.13], [-1.11, 3.59, 32.92], [2.64, 6.52, 32.92], [-1.75, 8.32, 32.92], [-0.46, 4.51, 32.36], [1.53, 6.62, 32.36], [-1.29, 7.29, 32.36], [-2.4, 9.14, 32.25], [-1.48, 2.6, 32.24], [3.68, 6.66, 32.24], [7.88, 0.08, 32.03], [6.56, 6.82, 32.04], [1.41, 2.31, 32.04], [5.81, 4.79, 32.13], [3.55, 2.65, 32.12], [6.52, 1.76, 32.11], [6.39, 5.71, 31.51], [2.47, 2.7, 31.5], [7.02, 0.8, 31.48], [2.44, 3.16, 30.33], [6.66, 0.58, 30.3], [6.79, 5.5, 30.34], [5.28, 9.25, 29.57], [5.33, 7.99, 29.6], [0.99, 0.66, 29.56], [9.52, 0.57, 29.59], [5.31, 3.08, 30.2], [2.63, 7.57, 29.97], [-2.65, 7.78, 29.93], [-0.16, 3.12, 29.98], [0.01, 7.41, 29.5], [-1.18, 5.6, 29.5], [0.99, 5.48, 29.51], [-0.06, 6.16, 29.49], [7.97, 3.05, 29.79], [4.0, 5.4, 29.78], [3.92, 0.79, 29.8], [3.8, 0.99, 28.57], [7.88, 2.82, 28.56], [4.27, 5.44, 28.56], [3.95, 2.12, 28.1], [6.83, 2.39, 28.08], [5.2, 4.78, 28.1], [3.56, 6.2, 27.84], [-1.81, 9.24, 27.85], [8.9, 3.07, 27.85]], "relaxed_positions_A": [[0.0, 2.06, 7.24], [5.34, 9.25, 8.04], [1.78, 1.03, 8.77], [5.34, 9.25, 10.17], [1.78, 1.03, 10.91], [-0.0, 2.06, 11.64], [1.78, 1.03, 13.11], [0.0, 2.06, 13.84], [0.0, 0.0, 14.56], [0.0, 2.06, 16.02], [0.0, 0.0, 16.75], [1.78, 1.03, 17.47], [0.0, 0.0, 18.93], [1.78, 1.03, 19.65], [0.0, 2.06, 20.38], [1.77, 1.05, 21.87], [-0.03, 2.07, 22.59], [5.34, 9.25, 23.36], [-0.13, 2.12, 24.71], [-5.35, 9.25, 25.5], [1.55, 1.15, 26.33], [-1.78, 5.14, 7.24], [8.9, 3.08, 8.04], [0.0, 4.11, 8.77], [8.91, 3.08, 10.17], [-0.01, 4.11, 10.91], [-1.78, 5.14, 11.64], [0.0, 4.11, 13.11], [-1.78, 5.14, 13.84], [-1.78, 3.09, 14.56], [-1.78, 5.14, 16.02], [-1.78, 3.09, 16.75], [0.0, 4.11, 17.47], [-1.78, 3.09, 18.93], [0.0, 4.11, 19.65], [-1.78, 5.14, 20.38], [0.01, 4.1, 21.83], [-1.78, 5.14, 22.56], [8.88, 3.14, 23.23], [-1.69, 5.1, 24.73], [-1.8, 3.18, 25.46], [0.11, 4.15, 26.36], [-3.56, 8.23, 7.24], [7.12, 6.16, 8.04], [-1.78, 7.2, 8.77], [7.12, 6.17, 10.17], [-1.79, 7.2, 10.91], [-3.56, 8.23, 11.64], [-1.78, 7.2, 13.11], [-3.56, 8.23, 13.84], [-3.56, 6.17, 14.56], [-3.56, 8.23, 16.02], [-3.56, 6.17, 16.75], [-1.78, 7.2, 17.47], [-3.56, 6.17, 18.93], [-1.78, 7.2, 19.65], [-3.56, 8.23, 20.38], [-1.8, 7.19, 21.83], [-3.54, 8.25, 22.59], [-3.54, 6.16, 23.36], [-3.44, 8.3, 24.71], [-3.57, 6.24, 25.47], [-1.81, 7.08, 26.37], [3.56, 2.06, 7.24], [-1.78, 9.25, 8.04], [5.34, 1.03, 8.77], [-1.78, 9.25, 10.17], [5.34, 1.03, 10.91], [3.56, 2.06, 11.64], [5.34, 1.03, 13.11], [3.56, 2.06, 13.84], [3.56, 0.0, 14.56], [3.56, 2.06, 16.02], [3.56, 0.0, 16.75], [5.34, 1.03, 17.47], [3.56, 0.0, 18.93], [5.34, 1.03, 19.65], [3.56, 2.06, 20.38], [5.37, 1.07, 21.85], [3.56, 2.04, 22.59], [3.61, 0.0, 23.23], [3.5, 1.93, 24.76], [-1.7, 9.23, 25.47], [5.44, 1.02, 26.13], [1.78, 5.14, 7.24], [1.78, 3.08, 8.04], [3.56, 4.11, 8.77], [1.78, 3.08, 10.17], [3.56, 4.11, 10.91], [1.78, 5.14, 11.64], [3.56, 4.11, 13.11], [1.78, 5.14, 13.84], [1.78, 3.09, 14.56], [1.78, 5.14, 16.02], [1.78, 3.09, 16.75], [3.56, 4.11, 17.47], [1.78, 3.09, 18.93], [3.56, 4.11, 19.65], [1.78, 5.14, 20.38], [3.59, 4.07, 21.85], [1.78, 5.15, 22.56], [1.77, 3.11, 23.36], [1.77, 5.25, 24.74], [1.73, 3.04, 25.47], [3.51, 4.02, 26.13], [0.0, 8.23, 7.24], [-0.0, 6.16, 8.04], [1.78, 7.2, 8.77], [0.0, 6.17, 10.17], [1.78, 7.2, 10.91], [-0.0, 8.23, 11.64], [1.78, 7.2, 13.11], [0.0, 8.23, 13.84], [0.0, 6.17, 14.56], [0.0, 8.23, 16.02], [0.0, 6.17, 16.75], [1.78, 7.2, 17.47], [0.0, 6.17, 18.93], [1.78, 7.2, 19.65], [0.0, 8.23, 20.38], [1.78, 7.22, 21.83], [-0.0, 8.22, 22.56], [0.0, 6.17, 23.28], [-0.09, 8.17, 24.73], [-0.0, 6.18, 25.47], [1.68, 7.28, 26.37], [7.13, 2.06, 7.24], [1.78, 9.25, 8.04], [8.91, 1.03, 8.77], [1.78, 9.25, 10.17], [8.9, 1.03, 10.91], [7.12, 2.06, 11.64], [8.91, 1.03, 13.11], [7.12, 2.06, 13.84], [7.12, 0.0, 14.56], [7.12, 2.06, 16.02], [7.12, 0.0, 16.75], [8.91, 1.03, 17.47], [7.12, 0.0, 18.93], [8.91, 1.03, 19.65], [7.12, 2.06, 20.38], [8.9, 1.01, 21.87], [7.14, 2.06, 22.59], [1.76, 9.24, 23.36], [7.27, 2.06, 24.76], [1.84, 9.23, 25.48], [8.92, 0.74, 26.34], [5.35, 5.14, 7.24], [5.34, 3.08, 8.04], [7.13, 4.11, 8.77], [5.34, 3.08, 10.17], [7.12, 4.11, 10.91], [5.34, 5.14, 11.64], [7.12, 4.11, 13.11], [5.34, 5.14, 13.84], [5.34, 3.09, 14.56], [5.34, 5.14, 16.02], [5.34, 3.09, 16.75], [7.12, 4.11, 17.47], [5.34, 3.09, 18.93], [7.12, 4.11, 19.65], [5.34, 5.14, 20.38], [7.08, 4.12, 21.85], [5.33, 5.16, 22.59], [5.35, 3.08, 23.43], [5.26, 5.26, 24.76], [5.35, 3.08, 25.48], [7.08, 4.21, 26.12], [3.56, 8.23, 7.24], [3.56, 6.16, 8.04], [5.34, 7.2, 8.77], [3.56, 6.17, 10.17], [5.34, 7.2, 10.91], [3.56, 8.23, 11.64], [5.34, 7.2, 13.11], [3.56, 8.23, 13.84], [3.56, 6.17, 14.56], [3.56, 8.23, 16.02], [3.56, 6.17, 16.75], [5.34, 7.2, 17.47], [3.56, 6.17, 18.93], [5.34, 7.2, 19.65], [3.56, 8.23, 20.38], [5.36, 7.2, 21.87], [3.57, 8.19, 22.59], [3.53, 6.12, 23.23], [3.57, 8.08, 24.71], [3.5, 6.11, 25.46], [5.57, 7.34, 26.33], [1.86, 2.67, 50.07], [7.3, 0.3, 50.07], [6.68, 6.18, 50.06], [0.91, 7.66, 50.23], [-1.84, 6.21, 50.22], [0.77, 4.54, 50.23], [1.39, 8.57, 49.56], [-2.87, 6.17, 49.56], [1.31, 3.67, 49.56], [-2.78, 6.13, 48.28], [1.32, 3.79, 48.28], [1.31, 8.5, 48.28], [5.29, 3.06, 48.32], [5.19, 1.81, 48.31], [6.42, 3.6, 48.3], [4.26, 3.78, 48.32], [-0.05, 6.14, 48.21], [2.58, 1.61, 47.86], [7.9, 1.44, 47.86], [5.39, 6.13, 47.86], [-0.13, 1.22, 48.15], [4.25, 8.54, 48.19], [-4.28, 8.66, 48.17], [5.29, 9.23, 48.17], [2.74, 6.15, 47.66], [-1.44, 8.56, 47.67], [-1.46, 3.73, 47.67], [-1.08, 3.61, 46.48], [2.66, 6.54, 46.48], [-1.73, 8.29, 46.48], [-0.42, 4.52, 45.94], [1.55, 6.66, 45.93], [-1.29, 7.27, 45.93], [-2.48, 9.09, 45.83], [-1.37, 2.58, 45.82], [3.71, 6.82, 45.84], [7.66, 0.09, 45.65], [6.7, 6.6, 45.64], [1.52, 2.51, 45.65], [5.69, 4.69, 45.54], [3.69, 2.6, 45.55], [6.49, 1.9, 45.55], [6.33, 5.6, 44.98], [2.57, 2.69, 44.99], [6.97, 0.89, 44.99], [2.5, 2.98, 43.78], [6.77, 0.69, 43.78], [6.61, 5.53, 43.77], [5.3, 9.23, 43.67], [5.43, 7.99, 43.67], [0.95, 0.72, 43.67], [9.5, 0.48, 43.68], [5.29, 3.07, 43.47], [2.62, 7.7, 43.47], [-2.72, 7.69, 43.47], [-0.05, 3.07, 43.47], [-0.19, 7.39, 43.25], [-1.06, 5.41, 43.27], [1.09, 5.65, 43.25], [-0.05, 6.15, 43.26], [8.09, 3.18, 43.16], [3.82, 5.44, 43.16], [3.96, 0.6, 43.15], [4.17, 0.61, 41.91], [7.97, 3.34, 41.91], [3.73, 5.27, 41.92], [4.45, 1.69, 41.35], [6.91, 3.03, 41.34], [4.52, 4.49, 41.34], [2.86, 5.85, 41.24], [-1.26, 8.83, 41.23], [-1.77, 3.8, 41.25], [-2.97, 6.46, 41.12], [1.14, 3.48, 41.12], [1.67, 8.54, 41.13], [0.79, 1.37, 41.02], [9.02, 0.03, 41.03], [6.03, 7.81, 41.03], [1.07, 2.43, 40.44], [2.61, 8.99, 40.45], [-3.85, 7.04, 40.45], [2.5, 9.15, 39.2], [6.77, 6.86, 39.2], [1.26, 2.44, 39.19], [-0.05, 6.15, 39.1], [0.09, 4.91, 39.09], [0.95, 6.89, 39.1], [-1.19, 6.65, 39.1], [5.29, 9.24, 38.89], [7.96, 4.61, 38.89], [2.62, 4.6, 38.9], [-0.05, 9.24, 38.89], [5.15, 4.3, 38.68], [4.29, 2.32, 38.69], [6.44, 2.57, 38.68], [5.29, 3.06, 38.69], [2.75, 0.09, 38.59], [9.17, 2.36, 38.59], [3.96, 6.77, 38.58], [4.17, 6.78, 37.33], [2.63, 0.25, 37.34], [9.08, 2.18, 37.34], [4.45, 7.86, 36.77], [-3.78, 9.2, 36.76], [9.86, 1.41, 36.77], [8.21, 2.76, 36.66], [4.09, 5.74, 36.66], [3.57, 0.71, 36.67], [2.37, 3.38, 36.55], [6.48, 0.4, 36.55], [7.02, 5.45, 36.55], [0.79, 7.54, 36.44], [-1.66, 6.2, 36.46], [0.69, 4.72, 36.46], [1.07, 8.6, 35.87], [-2.73, 5.91, 35.88], [1.49, 3.96, 35.88], [-2.85, 6.06, 34.63], [1.42, 3.77, 34.63], [1.26, 8.61, 34.62], [5.3, 3.06, 34.52], [5.43, 1.82, 34.52], [6.3, 3.8, 34.52], [4.16, 3.56, 34.53], [-0.05, 6.15, 34.32], [2.62, 1.53, 34.32], [7.97, 1.52, 34.33], [5.29, 6.15, 34.32], [-0.19, 1.22, 34.1], [4.29, 8.49, 34.12], [-4.25, 8.74, 34.11], [5.29, 9.23, 34.11], [2.75, 6.26, 34.01], [-1.52, 8.53, 34.02], [-1.38, 3.68, 34.0], [-1.06, 3.6, 32.79], [2.66, 6.56, 32.79], [-1.74, 8.31, 32.8], [-0.39, 4.51, 32.24], [1.54, 6.68, 32.25], [-1.29, 7.27, 32.25], [-2.4, 9.13, 32.13], [-1.42, 2.62, 32.11], [3.7, 6.72, 32.12], [7.9, 0.08, 31.97], [6.58, 6.82, 31.98], [1.44, 2.33, 31.98], [5.8, 4.8, 32.06], [3.58, 2.64, 32.06], [6.56, 1.79, 32.06], [6.4, 5.71, 31.44], [2.5, 2.72, 31.44], [7.04, 0.81, 31.43], [2.48, 3.19, 30.28], [6.66, 0.58, 30.27], [6.82, 5.49, 30.28], [5.32, 9.25, 29.56], [5.35, 8.0, 29.56], [1.04, 0.65, 29.55], [9.57, 0.59, 29.57], [5.32, 3.08, 30.12], [2.64, 7.61, 29.76], [-2.62, 7.75, 29.77], [-0.1, 3.13, 29.78], [0.02, 7.41, 29.46], [-1.14, 5.58, 29.46], [1.03, 5.5, 29.45], [-0.03, 6.16, 29.45], [7.97, 3.02, 29.76], [4.06, 5.41, 29.76], [3.93, 0.82, 29.77], [3.79, 1.02, 28.53], [7.88, 2.79, 28.52], [4.32, 5.44, 28.52], [3.93, 2.15, 28.06], [6.83, 2.35, 28.05], [5.23, 4.76, 28.06], [3.6, 6.19, 27.81], [-1.83, 9.27, 27.81], [8.89, 3.03, 27.81]], "largest_force_eV_per_A": 0.206}, "notes_on_the_results": {"warnings": ["In the joined cell, through much of the slab of SrN₂O₆, some distances between neighbours have changed by about 0.3 Å beyond any strain, so it may no longer have the structure that is named."]}, "run_times": ["structure search with the learned potential PET-MAD and D3 (369 atoms): 1,989 s on 16 vCPUs (AMD EPYC).", "r²SCAN+rVV10 potentials and edges of a bulk crystal in our DFT code, 2 runs (3 to 36 atoms): 6 to 7 s each on 16 vCPUs (AMD EPYC, Intel Xeon).", "HSE06 band edges of a bulk crystal in our DFT code (3 atoms): 8 s on 16 vCPUs (Intel Xeon).", "HSE06 band edges of a bulk crystal in our DFT code (36 atoms): 16 s on 60 vCPUs (AMD EPYC).", "r²SCAN+rVV10 relaxation of a slab in our DFT code, 4 runs (180 to 369 atoms): 129 to 3,615 s each on 16 vCPUs (AMD EPYC).", "r²SCAN+rVV10 single point of a slab in our DFT code, 3 runs (180 to 369 atoms): 50 to 664 s each on 16 vCPUs (AMD EPYC)."]}